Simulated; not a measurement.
{"film": "amorphous In–Ga–Zn oxide (In:Ga:Zn = 1:3:6)", "defect": "a doubly ionised oxygen vacancy", "series": "Oxygen vacancies in whole cells of amorphous In–Ga–Zn oxides, from film to film", "method": "Plane-wave PAW DFT in our DFT code, at the one k-point (¼, ¼, ¼) and at the film's own fixed lattice. r²SCAN found the structures, with the middle of a smooth cutoff at 330 eV in the searches and then at 540 eV. HSE06, DD-PBE0 and HISS are single points at those structures, at 510 eV. DD-PBE0 has 1/ε∞ = 0.288 of exact exchange, by the film's calculated ε∞, and HISS is a double range-separated hybrid. An even number of electrons was relaxed without spin, and then tested for a lower magnetic state in r²SCAN, but not in the hybrids. \"HSE06, relaxed\" has each structure converged again in HSE06. The search alone was at the k-point (½, ½, ½). A site is named by the metals about its O in the perfect film. A vacancy's site is the O's place that is left over when all O are matched to those by the least movement. The vacancy was relaxed at every O, and again with each near O halfway into it. Further starts came from a learned potential, which relaxed nine hard shakes at every O, and annealed the 16 lowest sites for 16 ps at up to 900 K. The neutral vacancy was relaxed at every O and about the lowest ionised forms, with metals drawn together, but had no anneal of its own, which may raise the level. A neutral form counts only if it keeps its electrons, though one that gives them to the conduction band may lie lower. A minimum or a hop wasn't kept if its atoms that move over 0.5 Å (16 or more, for a neutral form) form a chain across the cell, and so join their own images. A glass can relax for good when it's disturbed. So at low or limiting minima the defect was undone and the film relaxed, and any gain of over 0.05 eV was added back there, and at each minimum that is nearer to that film than to the first. That test can miss a gain, so a low site may still owe some of its depth to one. It can also find a gain that a form hadn't taken, which puts that form too high. A vacancy's O was put back in its own place and in other holes, 24 of them for the lowest sites. Hops between those minima were then tried in rounds, the likeliest to carry the flow first, by nudged elastic bands, and each saddle was converged and relaxed down both sides. It gets the lesser of their gains, and lies no lower than either. A converged elastic band also joins its own ends, at its top, and a low one that failed to was run longer, with twice the images. A band can step over a narrow saddle or a gain, or pass through a minimum or a hop that spans the cell, and so may join its ends too low. A minimum's chain across the cell was counted from the first film. But once the search had ended, up to two refused minima of charge +2 were tested further, if they lay over 0.05 eV under the lowest and had no chain as counted from a film that had relaxed for good. Each was kept if it stayed that low after more tests for a gain, and also after allowing for its change against plain vacancies in a cell four times as large. A gain that those tests found was also added back at any kept minimum that is nearer to its film than to every earlier one. The long-range barrier is the top of the lowest way that was found from a site to its own periodic image, over the cell's lowest site, without the zero-point energy. The diffusivity D is that of one defect in equilibrium on the whole periodic network, as the mean of three axes. The search aims at the lowest way in any direction, so D is often that of one channel, which repeats from cell to cell. Rates are from harmonic transition-state theory with quantum modes and no thermal expansion, times Skodje and Truhlar's tunnelling factor for a parabolic barrier. A prefactor is one saddle's rate divided by exp(−barrier/kT), so it includes the zero-point energy, which the barrier leaves out. Every method's rate has r²SCAN's prefactor, in which any other mode within 15 cm⁻¹ of zero counts as 15. The modes are the whole cell's, at the search's settings. A site's share of the time includes its vibrations' free energy, and a rate from the lowest site counts only for that site's share. Only the sites and saddles that matter most were converged at 540 eV, and have their own hybrids and modes. The rest keep the search's energies, moved as those moved on average, though a hybrid can reorder them by a few tenths of an eV. A linear fit of ours, of the hybrids' energies to interatomic distances, then picked any further minima of charge +2 that a hybrid might put under the lowest, and up to three of those were converged too. One was passed over if it lay in another relaxed film, or if its own or a neighbour's undoing showed a gain in r²SCAN, or by that fit one of over half its depth in a hybrid. No value is the fit's. It also picked saddles to converge, where their assumed heights made a hybrid's way across seem too low or too high. A step's free energy is never taken as lower than that of either end. Where unconverged minima more than halved D in that way, the weightiest were converged too. A missed hop would make D too low, and a missed deeper site too high. A real film also has rarer and deeper sites than one cell, and other defects that trap, so fewer defects should move more slowly there. A formation energy has the Fermi level at the same method's conduction edge, with the atoms at rest, counts O from ½O₂ and H from ½H₂, and has Kumagai and Oba's correction for a charge's images, as the mean over the cell's converged structures at that charge. The level is the Fermi level at which the lowest forms that were found at the two charges tie, wherever they lie in the cell. It's counted from that edge, so one in the gap is negative. D is the vacancy's, as the net flow of O that it carries, and not a tracer's. D at the edge is for the Fermi level at the conduction edge, if the ionised vacancy freely becomes the cell's lowest neutral one, which is assumed not to move. That one's hops would raise it, and a lower neutral form would lower it. It leaves out the charge +1, and the change in vibrations between those two. In, Ga and Zn count as bonded to O within 2.65, 2.35 and 2.5 Å, and to H within 2.45, 2.2 and 2.25. A bond to O is broken or made if it passes that by 0.15 Å on both sides.", "film's_making": "The film is modelled by 8 cubic, periodic and stoichiometric cells of 154 atoms, with no surface and no hydrogen of their own. A learned potential cooled each from a melt, at 10 K/ps from 1,900 to 700 K, at no pressure. r²SCAN relaxed the cells to zero pressure, though a cube keeps a shear stress of about 1 GPa, and aged them: it put a vacancy (neutral, and +2) or a proton at each O, or a hydride beside each metal atom, relaxed, undid that and relaxed again, and kept any form that was over 0.04 eV lower with no O–O or metal–metal bond. A wider search can still find lower ones. A sputtered or ALD film isn't made so, and its structure may differ.", "known_errors": "An ionised vacancy's change fills much of so small a cell, so one cell's figures are rough. In six cells of different compositions, r²SCAN's search went on with more starts at every O, about 65% more hops and a longer anneal at 1,000 K. That found a lower way across in three, by 0.10 to 0.32 eV, and moved the barrier by 0.13 eV (root mean square; 9%) and D at 300 °C by 0.9 of a decade. In 12 cells the lowest site and the two weightiest saddles were converged again in a cell eight times as large, in r²SCAN at the lower cutoff and with no new search. The heights of 19 saddles moved by 0.27 eV (root mean square; 19% of the mean barrier), and by up to 0.8, while 5 didn't converge. None of those cells was of lowered density. A minimum that is nearer to several relaxed films than to the first takes the greatest of their gains, which may be too much. At the search's own sites every method takes r²SCAN's gain, which the lowest has in about a third of the cells. Some of a site's depth in a hybrid may be a gain of the film's that r²SCAN lacks. The remaining tests were of single hops in such films. At the full cutoff and with opposite finite differences, 12 hops' r²SCAN prefactors moved by 0.08 of a decade (root mean square; 20%), but the harmonic approximation itself wasn't tested. At the same structures, 31 r²SCAN barriers differed in VASP by 0.05 eV (root mean square; 6%). Against the RPA at the same structures, 36 barriers of defects with H were on average 12% lower in r²SCAN, and 7 to 8% in HSE06 and DD-PBE0, while HISS's scattered by 12%. For 24 of bare vacancies, the root mean square difference was 5% in HSE06 and DD-PBE0, 10% in r²SCAN and 14% in HISS.", "lab_check": "We found no measured barrier or rate that is known to be this defect's, so these values are unchecked. Models of films' anneals and transistors' drift that were built on like calculations have missed their tests against measurements.", "cell": {"name": "cell 6", "atoms": "In7 Ga21 Zn42 O84", "side_Å": 12.43, "film's_density_g/cm³": 5.44, "defects_per_cm³": "5e+20"}, "search": "615 relaxations and 630 tried hops gave 556 minima and 294 saddles that were kept. Of those, 7 sites and 11 tops were converged at 540 eV and kept, which in r²SCAN at 300 °C have 97% of the defect's time and 77% of the resistance. The main ones are given.", "lowest_sites": [{"site": "O 151 (InGaZn2)", "film's_change": {"furthest_move": "O by 1.86 Å", "move_over_0.5_Å": "7 O, 4 Ga and 1 Zn", "bonds_broken": "1 In–O, 3 Ga–O and 3 Zn–O", "bonds_made": "1 In–O, 4 Ga–O and 4 Zn–O"}, "over_the_lowest_eV": {"r²SCAN": 0.0, "HSE06": 0.01, "DD-PBE0": 0.02, "HISS": 0.08, "HSE06, relaxed": 0.02}, "share_of_the_defect's_time_in_r²SCAN": {"100 °C": "58%", "400 °C": "33%"}}, {"site": "O 151 (InGaZn2)", "film's_change": {"furthest_move": "O by 1.01 Å", "move_over_0.5_Å": "5 O, 1 Ga and 1 Zn", "bonds_broken": "1 In–O, 1 Ga–O and 3 Zn–O", "bonds_made": "1 In–O, 2 Ga–O and 3 Zn–O"}, "over_the_lowest_eV": {"r²SCAN": 0.02, "HSE06": 0.0, "DD-PBE0": 0.0, "HISS": 0.0, "HSE06, relaxed": 0.0}, "share_of_the_defect's_time_in_r²SCAN": {"100 °C": "36%", "400 °C": "33%"}}], "lowest_way_across_in_r²SCAN": {"steps": 24, "sites": "O 149 (GaZn3), O 144 (InGa2Zn), O 151 (InGaZn2), O 91 (InGaZn), O 122 (InGaZn), O 149 (GaZn3)"}, "limiting_steps": [{"step": "O moves into the vacancy", "top": "a saddle", "sites": ["InGaZn2", "Ga2Zn"], "O_moves_Å": 2.37, "film's_change": {"furthest_move": "O by 2.37 Å", "move_over_0.5_Å": "8 O, 2 Zn, 1 In and 2 Ga", "bonds_broken": "1 In–O, 1 Ga–O and 3 Zn–O", "bonds_made": "2 In–O, 1 Ga–O and 3 Zn–O"}, "moving_O's_metals": "Zn at 1.84 Å (4 O), Ga at 1.86 Å (5 O), Zn at 2.11 Å (5 O)", "atoms_within_3.5_Å_of_the_moving_O_xyz": "O 0.00 0.00 0.00; Zn 0.25 -0.97 -1.54; Ga 0.32 -0.37 1.79; Zn -1.26 1.53 0.71; O -0.88 2.10 -1.20; Ga 1.25 1.89 -1.28; O -1.59 0.04 2.16; O 0.84 1.39 2.29; O 2.18 -1.11 1.46; O -1.36 -0.12 -2.67; O 2.74 1.21 -0.44; Ga -2.43 1.07 -1.69; O -3.13 0.67 -0.06; In -2.94 -1.12 1.07; O 2.24 -1.65 -1.98; In 2.80 1.10 1.69", "imaginary_wavenumber_cm⁻¹": 109, "over_the_lowest_site_eV": {"r²SCAN": 1.62, "HSE06": 1.62, "DD-PBE0": 1.66, "HISS": 1.88, "HSE06, relaxed": 1.63}, "prefactor_from_r²SCAN's_lowest_site_THz": {"100 °C": 16.0, "200 °C": 14.0, "300 °C": 14.0, "400 °C": 13.0}, "share_of_the_network's_resistance_in_r²SCAN": {"100 °C": "5%", "400 °C": "39%"}}, {"step": "the film rearranges about the defect", "top": "a saddle", "sites": ["InGaZn"], "O_moves_Å": 0.98, "film's_change": {"furthest_move": "O by 0.98 Å", "move_over_0.5_Å": "1 O and 1 Zn", "bonds_broken": "1 Ga–O and 2 Zn–O", "bonds_made": "2 Zn–O"}, "moving_O's_metals": "Zn at 1.88 Å (4 O), In at 2.04 Å (5 O), Ga at 2.30 Å (5 O)", "atoms_within_3.5_Å_of_the_moving_O_xyz": "O 0.00 0.00 0.00; Zn -0.61 1.77 -0.07; In -0.93 -1.09 -1.45; Ga -1.35 -0.46 1.81; Zn 2.17 -1.13 -0.52; O -1.90 -1.83 0.65; O -1.47 1.41 1.88; O 0.86 -2.16 -1.59; O 0.63 2.81 1.09; O -0.13 -1.11 3.00; O 2.81 -0.99 1.29", "imaginary_wavenumber_cm⁻¹": 107, "over_the_lowest_site_eV": {"r²SCAN": 1.4, "HSE06": 1.39, "DD-PBE0": 1.39, "HISS": 1.53, "HSE06, relaxed": 1.39}, "prefactor_from_r²SCAN's_lowest_site_THz": {"100 °C": 0.21, "200 °C": 0.25, "300 °C": 0.28, "400 °C": 0.29}, "share_of_the_network's_resistance_in_r²SCAN": {"100 °C": "17%", "400 °C": "7%"}}, {"step": "the film rearranges about the defect", "top": "a saddle", "sites": ["InGaZn"], "O_moves_Å": 0.98, "film's_change": {"furthest_move": "O by 0.98 Å", "move_over_0.5_Å": "1 O and 1 Zn", "bonds_broken": "1 Ga–O and 1 Zn–O", "bonds_made": "1 Zn–O"}, "moving_O's_metals": "Zn at 1.88 Å (4 O), In at 2.04 Å (5 O), Ga at 2.30 Å (5 O), Zn at 2.49 Å (4 O)", "atoms_within_3.5_Å_of_the_moving_O_xyz": "O 0.00 0.00 0.00; Zn -0.62 1.77 -0.05; In -0.94 -1.10 -1.43; Ga -1.35 -0.46 1.80; Zn 2.16 -1.12 -0.53; O -1.91 -1.82 0.64; O -1.46 1.40 1.90; O 0.86 -2.17 -1.59; O 0.60 2.84 1.08; O -0.14 -1.14 2.99; O 2.81 -1.00 1.28", "imaginary_wavenumber_cm⁻¹": 107, "over_the_lowest_site_eV": {"r²SCAN": 1.39, "HSE06": 1.39, "DD-PBE0": 1.38, "HISS": 1.53, "HSE06, relaxed": 1.39}, "prefactor_from_r²SCAN's_lowest_site_THz": {"100 °C": 0.16, "200 °C": 0.19, "300 °C": 0.21, "400 °C": 0.22}, "share_of_the_network's_resistance_in_r²SCAN": {"100 °C": "15%", "400 °C": "6%"}}, {"step": "the film rearranges about the defect", "top": "a saddle", "sites": ["GaZn3"], "O_moves_Å": 0.78, "film's_change": {"furthest_move": "Zn by 0.90 Å", "move_over_0.5_Å": "1 Zn and 2 O", "bonds_broken": "2 Zn–O", "bonds_made": "3 Zn–O"}, "moving_O's_metals": "Ga at 1.87 Å (4 O), Ga at 2.05 Å (5 O), In at 2.27 Å (6 O), Zn at 2.44 Å (4 O)", "atoms_within_3.5_Å_of_the_moving_O_xyz": "O 0.00 0.00 0.00; Ga -0.73 0.46 1.66; Ga 1.64 0.36 -1.17; In -0.80 -1.72 -1.25; Zn 1.31 -1.79 1.03; O 0.86 -0.88 -2.29; Zn -1.03 2.36 -0.41; O -2.19 1.43 0.91; O 2.28 1.65 0.00; O 2.69 -1.05 -0.10; O -1.51 -0.99 2.33; O 0.32 1.69 2.55; O 0.16 -3.14 0.13; O -2.51 -0.39 -1.92; Zn -3.45 0.16 -0.30", "imaginary_wavenumber_cm⁻¹": 120, "over_the_lowest_site_eV": {"r²SCAN": 1.4, "HSE06": 1.33, "DD-PBE0": 1.33, "HISS": 1.38, "HSE06, relaxed": 1.33}, "prefactor_from_r²SCAN's_lowest_site_THz": {"100 °C": 0.91, "200 °C": 1.2, "300 °C": 1.3, "400 °C": 1.5}, "share_of_the_network's_resistance_in_r²SCAN": {"100 °C": "10%", "400 °C": "2%"}, "sets_the_barrier_in": ["r²SCAN", "HSE06", "DD-PBE0", "HISS", "HSE06, relaxed"]}], "long-range_barrier_eV": {"r²SCAN": 1.4, "HSE06": 1.33, "DD-PBE0": 1.33, "HISS": 1.38, "HSE06, relaxed": 1.33}, "its_range_across_methods": {"eV": 0.07, "percent_of_their_mean": 5}, "that_barrier_plus_the_lowest_site's_formation_energy_eV": {"r²SCAN": 3.43, "HSE06": 3.69, "DD-PBE0": 4.64, "HISS": 4.73, "HSE06, relaxed": 3.74}, "plainly_relaxed_vacancies_over_the_lowest_site_in_r²SCAN_eV": {"least": 0.37, "median": 1.8}, "level_(+2/0)_between_the_lowest_forms,_from_the_conduction_edge_eV": {"r²SCAN": 0.28, "HSE06": -0.03, "DD-PBE0": -0.49, "HISS": -0.36, "HSE06, relaxed": -0.06}, "diffusivity": {"100 °C": {"log10_of_D_in_cm²/s": {"r²SCAN": -21.9, "HSE06": -21.4, "DD-PBE0": -21.1, "HISS": -21.7, "HSE06, relaxed": -21.4}, "range_in_decades": 0.7, "log10_of_D_at_the_edge": {"r²SCAN": -21.9, "HSE06": -22.0, "DD-PBE0": -34.0, "HISS": -31.3, "HSE06, relaxed": -22.6}}, "200 °C": {"log10_of_D_in_cm²/s": {"r²SCAN": -17.9, "HSE06": -17.6, "DD-PBE0": -17.4, "HISS": -17.9, "HSE06, relaxed": -17.6}, "range_in_decades": 0.5, "log10_of_D_at_the_edge": {"r²SCAN": -17.9, "HSE06": -18.1, "DD-PBE0": -27.4, "HISS": -25.3, "HSE06, relaxed": -18.5}}, "300 °C": {"log10_of_D_in_cm²/s": {"r²SCAN": -15.3, "HSE06": -15.2, "DD-PBE0": -15.0, "HSE06, relaxed": -15.2}, "range_in_decades": 0.5, "log10_of_D_at_the_edge": {"r²SCAN": -15.3}}, "400 °C": {"log10_of_D_in_cm²/s": {"r²SCAN": -13.5, "HSE06": -13.4, "DD-PBE0": -13.3, "HISS": -13.8, "HSE06, relaxed": -13.4}, "range_in_decades": 0.4, "log10_of_D_at_the_edge": {"r²SCAN": -13.5, "HSE06": -13.7, "DD-PBE0": -20.1, "HISS": -18.8, "HSE06, relaxed": -13.9}}}, "Arrhenius_fit_of_D": {"activation_energy_eV": {"r²SCAN": 1.4, "HSE06": 1.33, "DD-PBE0": 1.29, "HISS": 1.32, "HSE06, relaxed": 1.32}, "log10_of_D0_in_cm²/s": {"r²SCAN": -3.0, "HSE06": -3.5, "DD-PBE0": -3.7, "HISS": -3.9, "HSE06, relaxed": -3.5}}, "notes": ["The defect was undone at 69 minima of charge +2, and gains of up to 0.63 eV were added back at 74 of all 556. Without that, r²SCAN's barrier in the search would be 1.49 eV and not 1.39.", "In the search's r²SCAN a refused minimum lay 0.26 eV (19% of the long-range barrier) under the lowest site, in a film that had relaxed for good, with the gain that was then known added back. It wasn't kept, as its own or a neighbouring minimum's test found a still lower film, though it may not have taken all that gain."], "run_times": ["rough r²SCAN relaxations of a search, in our DFT code, 258 runs (154 atoms): 45 to 949 s each on 4 vCPUs (AMD EPYC, Intel Xeon).", "rough r²SCAN searches for saddles, from guesses or nudged elastic bands, with their descents, in our DFT code, 244 runs (153 atoms): 86 to 4,051 s each on 4 vCPUs (AMD EPYC, Intel Xeon).", "rough r²SCAN nudged elastic bands with twice the images, and their saddles and descents, in our DFT code, 10 runs (153 atoms): 499 to 3,042 s each on 8 vCPUs (AMD EPYC).", "r²SCAN relaxation and single point, in our DFT code, 8 runs (153 atoms): 141 to 470 s each on 8 vCPUs (AMD EPYC, Intel Xeon).", "single points in HSE06, DD-PBE0, HISS, with the search for lower states, in our DFT code, 18 runs (153 atoms): 37 to 51 s each on one H100.", "HSE06 relaxation and single point, in our DFT code, 8 runs (153 atoms): 20 to 32 s each on one H100.", "the whole cell's rough r²SCAN force constants, by finite differences, in our DFT code, 17 runs (153 atoms): 105 to 153 s each on one H100.", "r²SCAN saddle search and single point, in our DFT code, 10 runs (153 atoms): 151 to 527 s each on 8 vCPUs (AMD EPYC, Intel Xeon).", "HSE06 saddle search and single point, in our DFT code, 10 runs (153 atoms): 27 to 31 s each on one H100.", "the molecule O₂ in each method, in our DFT code (2 atoms): 270 s on 8 vCPUs (AMD EPYC)."]}